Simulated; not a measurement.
{"series": "Paramagnetic pairs with an interstitial H in zircon, ZrSiO₄, at the charge -1", "what_changes": "its partner (a small v is a vacancy)", "about": "These values are gathered from the members' own records, and the series may have further members that aren't given here. A pair of members is compared in the methods that have both. The methods disagree on it if two put it in opposite orders, each by more than any stated margin, and it's otherwise too close to tell if one is within that margin. Signs are counted likewise. A percentage is null where the mean size is within the margin. Agreement between methods doesn't show that they're right.", "quantities": [{"quantity": "the principal hyperfine coupling of ¹⁷O, for the shell and along the axis where it's largest in HSE06, in MHz", "methods_and_checks": ["These are calculated by DFT in VASP, in HSE06, a dielectric-dependent PBE0, r²SCAN and PBEsol, all at HSE06's static structure, with no spin–orbit coupling. Even in the hybrids, a small isotropic part can be off by tens of per cent or more for that reason, as each record's tests on radicals show. Each cell has one k-point. For the same spin density a coupling goes as 1/S. Against measured couplings, HSE06's median error in size was 7% for nuclei other than transition-metal guests' own, which passed our check, and 39% for those, which missed it: d³ and d⁵ ions were too small, and the d⁷ and d⁸ ions of Co, Ni and Cu too large."], "members": [{"member": "Al_Si, S = 1/2", "note": "a small coupling of Zr is rough; the PAW file's error in its metal's a is large; never the lowest charge", "HSE06": 7.94, "DD-PBE0": 7.72, "r²SCAN": 3.62, "PBEsol": 6.0}, {"member": "F_O, S = 1/2", "note": "a small coupling of Zr is rough; the PAW file's error in its metal's a is large", "HSE06": -6.94, "DD-PBE0": -6.72, "r²SCAN": -7.85, "PBEsol": -7.15}, {"member": "H_i, S = 1/2", "note": "a small coupling of Zr is rough; the PAW file's error in its metal's a is large; never the lowest charge", "HSE06": 6.58, "DD-PBE0": 6.52, "r²SCAN": 1.92, "PBEsol": 4.15}, {"member": "La_Zr, S = 1/2", "note": "a small coupling of Zr is rough; the PAW file's error in its metal's a is large; never the lowest charge", "HSE06": 8.23, "DD-PBE0": 8.0, "r²SCAN": 3.16, "PBEsol": 7.07}, {"member": "P_Si, S = 1/2", "note": "a small coupling of Zr is rough; the PAW file's error in its metal's a is large; never the lowest charge", "HSE06": 8.04, "DD-PBE0": 7.84, "r²SCAN": 3.41, "PBEsol": 6.17}, {"member": "Y_Zr, S = 1/2", "note": "a small coupling of Zr is rough; the PAW file's error in its metal's a is large; never the lowest charge", "HSE06": 8.39, "DD-PBE0": 8.18, "r²SCAN": 3.44, "PBEsol": 6.96}], "agreement": {"margin": 1.0, "all methods": {"on_each_member's_sign": {"agree": 6, "disagree": 0}, "on_each_pair's_order": {"agree": 9, "disagree": 0, "too_close_to_tell": 6}}, "DD-PBE0 against HSE06": {"on_each_member's_sign": {"agree": 6, "disagree": 0}, "on_each_pair's_order": {"agree": 9, "disagree": 0, "too_close_to_tell": 6}, "mean_difference": -0.117, "mean_absolute_difference_as_percent_of_the_mean_size": 2.5, "mean_absolute_difference_in_changes_between_members_as_percent_of_their_mean_size": 3.4}, "r²SCAN against HSE06": {"on_each_member's_sign": {"agree": 6, "disagree": 0}, "on_each_pair's_order": {"agree": 9, "disagree": 0, "too_close_to_tell": 6}, "mean_difference": -4.09, "mean_absolute_difference_as_percent_of_the_mean_size": 53.2, "mean_absolute_difference_in_changes_between_members_as_percent_of_their_mean_size": 27.8}, "PBEsol against HSE06": {"on_each_member's_sign": {"agree": 6, "disagree": 0}, "on_each_pair's_order": {"agree": 9, "disagree": 0, "too_close_to_tell": 6}, "mean_difference": -1.51, "mean_absolute_difference_as_percent_of_the_mean_size": 19.6, "mean_absolute_difference_in_changes_between_members_as_percent_of_their_mean_size": 17.0}}}, {"quantity": "the principal hyperfine coupling of ²⁹Si, for the shell and along the axis where it's largest in HSE06, in MHz", "methods_and_checks": ["These are calculated by DFT in VASP, in HSE06, a dielectric-dependent PBE0, r²SCAN and PBEsol, all at HSE06's static structure, with no spin–orbit coupling. Even in the hybrids, a small isotropic part can be off by tens of per cent or more for that reason, as each record's tests on radicals show. Each cell has one k-point. For the same spin density a coupling goes as 1/S. Against measured couplings, HSE06's median error in size was 7% for nuclei other than transition-metal guests' own, which passed our check, and 39% for those, which missed it: d³ and d⁵ ions were too small, and the d⁷ and d⁸ ions of Co, Ni and Cu too large."], "members": [{"member": "Al_Si, S = 1/2", "note": "a small coupling of Zr is rough; the PAW file's error in its metal's a is large; never the lowest charge", "HSE06": -2.04, "DD-PBE0": -2.01, "r²SCAN": -1.99, "PBEsol": -1.7}, {"member": "F_O, S = 1/2", "note": "a small coupling of Zr is rough; the PAW file's error in its metal's a is large", "HSE06": -66.5, "DD-PBE0": -65.6, "r²SCAN": -77.9, "PBEsol": -80.0}, {"member": "H_i, S = 1/2", "note": "a small coupling of Zr is rough; the PAW file's error in its metal's a is large; never the lowest charge", "HSE06": -3.55, "DD-PBE0": -3.57, "r²SCAN": -3.42, "PBEsol": -3.52}, {"member": "La_Zr, S = 1/2", "note": "a small coupling of Zr is rough; the PAW file's error in its metal's a is large; never the lowest charge", "HSE06": -7.0, "DD-PBE0": -6.94, "r²SCAN": -6.45, "PBEsol": -5.69}, {"member": "P_Si, S = 1/2", "note": "a small coupling of Zr is rough; the PAW file's error in its metal's a is large; never the lowest charge", "HSE06": -1.51, "DD-PBE0": -1.48, "r²SCAN": -1.52, "PBEsol": -1.28}, {"member": "Y_Zr, S = 1/2", "note": "a small coupling of Zr is rough; the PAW file's error in its metal's a is large; never the lowest charge", "HSE06": -7.76, "DD-PBE0": -7.68, "r²SCAN": -7.32, "PBEsol": -6.55}], "agreement": {"margin": 1.0, "all methods": {"on_each_member's_sign": {"agree": 6, "disagree": 0}, "on_each_pair's_order": {"agree": 13, "disagree": 0, "too_close_to_tell": 2}}, "DD-PBE0 against HSE06": {"on_each_member's_sign": {"agree": 6, "disagree": 0}, "on_each_pair's_order": {"agree": 13, "disagree": 0, "too_close_to_tell": 2}, "mean_difference": 0.18, "mean_absolute_difference_as_percent_of_the_mean_size": 1.3, "mean_absolute_difference_in_changes_between_members_as_percent_of_their_mean_size": 1.4}, "r²SCAN against HSE06": {"on_each_member's_sign": {"agree": 6, "disagree": 0}, "on_each_pair's_order": {"agree": 13, "disagree": 0, "too_close_to_tell": 2}, "mean_difference": -1.71, "mean_absolute_difference_as_percent_of_the_mean_size": 14.2, "mean_absolute_difference_in_changes_between_members_as_percent_of_their_mean_size": 17.7}, "PBEsol against HSE06": {"on_each_member's_sign": {"agree": 6, "disagree": 0}, "on_each_pair's_order": {"agree": 13, "disagree": 0, "too_close_to_tell": 2}, "mean_difference": -1.73, "mean_absolute_difference_as_percent_of_the_mean_size": 18.8, "mean_absolute_difference_in_changes_between_members_as_percent_of_their_mean_size": 22.5}}}, {"quantity": "the principal hyperfine coupling of ⁹¹Zr, for the shell and along the axis where it's largest in HSE06, in MHz", "methods_and_checks": ["These are calculated by DFT in VASP, in HSE06, a dielectric-dependent PBE0, r²SCAN and PBEsol, all at HSE06's static structure, with no spin–orbit coupling. Even in the hybrids, a small isotropic part can be off by tens of per cent or more for that reason, as each record's tests on radicals show. Each cell has one k-point. For the same spin density a coupling goes as 1/S. Against measured couplings, HSE06's median error in size was 7% for nuclei other than transition-metal guests' own, which passed our check, and 39% for those, which missed it: d³ and d⁵ ions were too small, and the d⁷ and d⁸ ions of Co, Ni and Cu too large."], "members": [{"member": "Al_Si, S = 1/2", "note": "a small coupling of Zr is rough; the PAW file's error in its metal's a is large; never the lowest charge", "HSE06": 211.0, "DD-PBE0": 230.0, "r²SCAN": 201.0, "PBEsol": 126.0}, {"member": "F_O, S = 1/2", "note": "a small coupling of Zr is rough; the PAW file's error in its metal's a is large", "HSE06": 186.0, "DD-PBE0": 202.0, "r²SCAN": 175.0, "PBEsol": 108.0}, {"member": "H_i, S = 1/2", "note": "a small coupling of Zr is rough; the PAW file's error in its metal's a is large; never the lowest charge", "HSE06": 161.0, "DD-PBE0": 182.0, "r²SCAN": 144.0, "PBEsol": 97.7}, {"member": "La_Zr, S = 1/2", "note": "a small coupling of Zr is rough; the PAW file's error in its metal's a is large; never the lowest charge", "HSE06": 213.0, "DD-PBE0": 231.0, "r²SCAN": 213.0, "PBEsol": 139.0}, {"member": "P_Si, S = 1/2", "note": "a small coupling of Zr is rough; the PAW file's error in its metal's a is large; never the lowest charge", "HSE06": 216.0, "DD-PBE0": 235.0, "r²SCAN": 205.0, "PBEsol": 125.0}, {"member": "Y_Zr, S = 1/2", "note": "a small coupling of Zr is rough; the PAW file's error in its metal's a is large; never the lowest charge", "HSE06": 214.0, "DD-PBE0": 233.0, "r²SCAN": 214.0, "PBEsol": 136.0}], "agreement": {"margin": 1.0, "all methods": {"on_each_member's_sign": {"agree": 6, "disagree": 0}, "on_each_pair's_order": {"agree": 10, "disagree": 3, "too_close_to_tell": 2}}, "DD-PBE0 against HSE06": {"on_each_member's_sign": {"agree": 6, "disagree": 0}, "on_each_pair's_order": {"agree": 13, "disagree": 0, "too_close_to_tell": 2}, "mean_difference": 18.7, "mean_absolute_difference_as_percent_of_the_mean_size": 9.3, "mean_absolute_difference_in_changes_between_members_as_percent_of_their_mean_size": 7.8}, "r²SCAN against HSE06": {"on_each_member's_sign": {"agree": 6, "disagree": 0}, "on_each_pair's_order": {"agree": 12, "disagree": 2, "too_close_to_tell": 1}, "mean_difference": -8.17, "mean_absolute_difference_as_percent_of_the_mean_size": 4.1, "mean_absolute_difference_in_changes_between_members_as_percent_of_their_mean_size": 33.0}, "PBEsol against HSE06": {"on_each_member's_sign": {"agree": 6, "disagree": 0}, "on_each_pair's_order": {"agree": 11, "disagree": 2, "too_close_to_tell": 2}, "mean_difference": -78.2, "mean_absolute_difference_as_percent_of_the_mean_size": 39.1, "mean_absolute_difference_in_changes_between_members_as_percent_of_their_mean_size": 47.5}}}]}